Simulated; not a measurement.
{"material": "amorphous Ge₃₅S₆₅", "family": "chalcogenide glasses", "design": {"Ge": 35, "As": 0, "Sb": 0, "Si": 0, "Ga": 0, "chalcogens": {"S": 100}}, "nominal_atomic_percent": {"Ge": 35, "S": 65.0}, "method": "One small cell of this glass, which a learned potential quenched from the melt. r²SCAN-D3 in the DFT code relaxed the atoms without spin, in a cell whose volume the potential had set, and HSE06 was run on the result. A gap lies between a cell's highest filled and lowest empty levels at Γ. The gap without tail states leaves about four orbitals per hundred atoms out of each band. The formation energy is from the elements' crystals, with no correction. The quench is many orders of magnitude faster than any real melt's, and the glass has no hydrogen or pores, so a deposited film may be denser or lighter. This composition may crystallise or unmix when it is really melted. In tests r²SCAN-D3 lowered the potential's resting cells by 20 to 75 meV/atom, so the potential's structures are approximate.", "check_against_measurements": "None of these values has been checked against measurements.", "atoms_in_the_cell": {"Ge": 28, "S": 52}, "shows_crystalline_order": false, "formation_energy_ev_per_atom": -0.281, "r2scan_gap_ev": 1.622, "r2scan_gap_without_tail_states_ev": 2.358, "hse06_gap_ev": 2.155, "hse06_gap_without_tail_states_ev": 3.04, "relaxation": {"converged": true, "steps": 14, "energy_change_ev": -1.19, "largest_force_left_ev_per_angstrom": 0.051}, "structure_from_the_learned_potential": {"cubic_cell_side_angstrom": 13.215, "positions_angstrom": {"Ge": [[7.328, 8.149, 1.209], [13.086, 1.675, 10.328], [11.513, 7.244, 5.517], [10.41, 0.264, 8.653], [0.122, 1.823, 0.827], [11.621, 8.426, 8.854], [1.176, 2.11, 7.596], [4.941, 9.267, 12.139], [2.639, 9.028, 5.304], [4.88, 7.149, 6.19], [9.528, 6.567, 8.308], [5.653, 12.04, 11.465], [9.649, 8.709, 12.172], [2.638, 6.845, 12.181], [6.489, 5.157, 8.308], [13.12, 7.963, 11.928], [10.44, 11.73, 5.461], [9.264, 8.831, 3.448], [5.11, 0.002, 4.222], [1.089, 5.493, 7.469], [8.657, 0.226, 11.841], [1.019, 6.379, 3.494], [11.492, 0.045, 2.436], [6.987, 12.62, 7.983], [6.561, 2.099, 9.652], [2.196, 4.492, 1.51], [8.034, 0.05, 3.602], [2.479, 12.715, 5.514]], "S": [[11.382, 11.713, 7.47], [2.694, 7.308, 6.798], [5.241, 0.192, 9.704], [8.778, 9.884, 1.491], [12.686, 9.591, 10.418], [2.496, 3.736, 6.863], [11.327, 7.342, 13.046], [6.634, 13.127, 13.059], [3.663, 5.139, 13.168], [12.038, 2.209, 2.644], [12.974, 5.505, 5.203], [3.151, 12.564, 3.376], [5.147, 8.663, 1.074], [9.39, 0.501, 5.31], [7.994, 7.084, 12.611], [9.545, 6.316, 6.085], [2.954, 5.31, 3.465], [11.569, 6.227, 9.158], [1.944, 10.786, 6.51], [9.066, 9.939, 5.394], [1.267, 8.611, 3.594], [6.097, 7.347, 8.031], [11.747, 13.161, 10.582], [4.824, 8.953, 4.863], [8.379, 5.096, 9.466], [6.408, 1.6, 3.38], [5.155, 3.845, 9.535], [3.721, 11.149, 12.104], [8.667, 12.195, 9.675], [6.612, 11.584, 4.027], [9.344, 13.147, 1.792], [4.387, 0.416, 6.299], [0.7, 0.829, 5.806], [13.026, 3.016, 12.16], [0.211, 5.539, 1.558], [8.134, 2.394, 11.173], [1.869, 1.073, 9.464], [6.8, 4.298, 6.249], [12.03, 11.629, 3.878], [4.205, 7.642, 10.823], [0.889, 6.19, 10.978], [12.484, 2.902, 8.521], [2.227, 2.255, 1.462], [6.725, 10.113, 11.082], [12.496, 8.782, 6.815], [11.32, 7.987, 3.412], [12.832, 12.875, 0.676], [5.426, 5.271, 5.101], [7.49, 1.684, 7.704], [9.384, 8.745, 8.821], [7.726, 7.22, 3.211], [1.61, 8.479, 0.088]]}}, "structure_relaxed_by_dft": {"cubic_cell_side_angstrom": 13.215, "positions_angstrom": {"Ge": [[7.349, 8.241, 1.071], [13.013, 1.902, 10.484], [11.493, 7.208, 5.288], [10.403, 0.418, 8.78], [13.065, 1.917, 0.8], [11.658, 8.536, 8.503], [1.375, 2.1, 7.976], [4.882, 9.42, 12.181], [2.751, 8.832, 5.293], [4.987, 6.971, 6.148], [9.624, 6.52, 8.095], [5.657, 12.181, 11.758], [9.611, 8.757, 11.94], [2.592, 6.911, 12.069], [6.647, 5.023, 8.295], [13.05, 7.815, 11.514], [10.391, 11.716, 5.56], [9.301, 8.849, 3.279], [5.063, 0.033, 4.335], [1.079, 5.24, 7.465], [8.822, 0.595, 12.079], [1.135, 6.147, 3.488], [11.406, 0.214, 2.587], [7.078, 12.46, 8.387], [6.529, 2.104, 9.726], [2.158, 4.434, 1.323], [7.94, 0.122, 3.712], [2.558, 12.615, 5.789]], "S": [[11.096, 11.598, 7.619], [2.799, 7.114, 6.762], [5.251, 0.181, 9.87], [8.89, 9.913, 1.346], [12.898, 9.519, 10.035], [2.538, 3.561, 6.833], [11.162, 7.085, 12.336], [6.763, 13.214, 0.039], [3.69, 5.374, 0.015], [12.029, 2.375, 2.732], [12.965, 5.45, 5.131], [2.989, 12.791, 3.598], [5.218, 8.85, 1.104], [9.216, 0.411, 5.506], [7.931, 7.158, 12.487], [9.572, 6.248, 5.866], [2.846, 4.763, 3.453], [11.731, 6.297, 8.741], [2.012, 10.546, 6.488], [9.042, 9.916, 5.224], [1.493, 8.365, 3.504], [6.168, 7.193, 7.998], [12.046, 13.174, 10.447], [4.938, 8.79, 4.859], [8.628, 4.983, 9.297], [6.359, 1.725, 3.657], [5.144, 3.897, 9.435], [3.671, 11.298, 12.294], [8.778, 12.394, 10.111], [6.508, 11.632, 3.869], [9.266, 0.068, 1.934], [4.491, 0.219, 6.5], [0.767, 0.353, 6.718], [12.332, 3.117, 12.265], [0.227, 5.545, 1.524], [7.848, 2.636, 11.34], [2.012, 1.738, 10.1], [7.084, 4.358, 6.207], [12.034, 11.845, 4.026], [4.179, 7.813, 10.827], [1.016, 6.035, 10.774], [12.589, 3.009, 8.516], [2.067, 2.254, 0.895], [6.654, 10.251, 11.137], [12.43, 8.869, 6.426], [11.318, 7.894, 3.178], [12.63, 12.945, 0.774], [5.388, 4.97, 5.243], [7.407, 1.52, 7.81], [9.414, 8.68, 8.698], [7.7, 7.304, 3.084], [1.362, 8.52, 13.013]]}}, "run_times": ["a learned potential's quench at 0.5 K/ps in LAMMPS, 4 melts to a run, 4 runs (400 atoms): 4,662 to 6,263 s each on 4 vCPUs (AMD EPYC, Intel Xeon).", "a learned potential's quench of 6 small cells in LAMMPS (80 atoms): 320 s on 4 vCPUs (AMD EPYC).", "r²SCAN-D3 relaxation, 6 runs (80 atoms): 56 to 293 s each on 16 vCPUs (AMD EPYC, Intel Xeon).", "r²SCAN-D3 single point, 6 runs (80 atoms): 6 to 23 s each on 16 vCPUs (AMD EPYC, Intel Xeon).", "HSE06 single point, 6 runs (80 atoms): 16 to 24 s each on 16 vCPUs (AMD EPYC, Intel Xeon)."]}